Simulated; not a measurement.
{"formula": "Ba2ZnF6", "space_group": "Cmce", "property": "effective masses", "method": {"name": "r²SCAN without spin–orbit coupling or phonons, as the bare bands' conductivity masses, averaged over each edge's carriers at 300 K", "program": "The DFT code and BoltzTraP2 26.3.1", "known_error": "We have no test on bands as narrow as its holes', whose masses depend strongly on the functional, and whose real carriers often hop as small polarons, while in our tests the electrons' masses of 12 semiconductors were 8% off HSE06's."}, "notes": ["A carrier's mass is the harmonic mean over directions.", "The distance to the next band is the least at one k-point, among the states within 0.1 eV of the edge.", "Values are capped at 50 mₑ. A heavier mass is only rough, and the interpolation's noise can make it far too light.", "The remaining notes are on the crystal's structure and ground state.", "The gap of a halide in r²SCAN is typically 25 to 35% too narrow, by our tests."], "values": {"electron_mass_mₑ": 0.62, "electron_masses_by_direction_mₑ": {"along b": 0.57, "along c": 0.57, "along a": 0.77}, "electron_density_of_states_mass_mₑ": 0.62, "effective_density_of_conduction_states_at_300_K_per_cm3": 1.2e+19, "conduction_bottom_at": "Γ", "distance_to_the_next_conduction_band_eV": 1.19, "hole_mass_mₑ": 5.8, "hole_masses_by_direction_mₑ": {"along c": 3.9, "along b": 3.9, "along a": "over 50"}, "hole_density_of_states_mass_mₑ": 9.4, "effective_density_of_valence_states_at_300_K_per_cm3": 7.2e+20, "valence_top_at": "Γ", "distance_to_the_next_valence_band_eV": 0.0}, "structure": {"cell": {"a": 16.207, "b": 5.787, "c": 5.787}, "sites": [["Ba", "8d", 0.3491, 0, 0], ["Zn", "4a", 0, 0, 0], ["F", "8d", 0.1192, 0, 0], ["F", "8e", 0.25, 0.2483, 0.25], ["F", "8f", 0, 0.1968, 0.6968]], "relaxed_in": "r²SCAN", "starting_structure": "a guess, made by putting other elements into another crystal's structure, and relaxing or resizing it with learned potentials"}, "ground_state": {"method": "r²SCAN", "program": "dft", "energy_above_hull_meV_per_atom": 0, "magnetic_order": "none"}, "notes_on_the_results": {"notes": ["Holes, whose edge lies at Γ: 3.87 mₑ along c, 3.90 along b and over 2000 along a, with a harmonic mean of 5.82. Their density-of-states mass, with all bands and valleys, is 9.37 mₑ. At the edge's own wavevector, the next band lies 0.27 eV lower. Among the states within 0.1 eV of the edge, that vertical distance falls to zero."]}, "run_times": {"this_property": ["r²SCAN single point with band energies, 5 runs (18 atoms, 36 k-points): from 7 s (bands at 42 k-points) to 24 s (bands at 320 k-points) on 16 vCPUs (AMD EPYC), summing to 79 s.", "BoltzTraP2, band interpolation and Boltzmann transport (18 atoms, 3 bands, 521 irreducible k-points): 4 s on 4 vCPUs (Intel Xeon).", "Together these used 21 vCPU-minutes."]}}